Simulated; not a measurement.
{"formula": "FrLi2I3", "space_group": "P-4m2", "property": "orbital make-up of the electronic states", "method": {"name": "r²SCAN+rVV10, with Löwdin's projections of the states", "program": "our DFT code", "known_error": "In our tests on 61 crystals, our DFT code and VASP agreed within 0.05 eV on a centre and 1 point on a share nine times in ten, but another choice of orbitals often changes a share by 10 to 60% of itself, and typically moves a centre by 0.1 eV, or by 0.3 for an early metal's d and 0.7 for a metal's p."}, "notes": ["Our DFT code projects the states on free atoms' orbitals, made orthogonal by Löwdin's method, and our own script averages over energy, so counts and shares are approximate.", "A shell's centre is the mean energy of the middle 80% of its filled states, over all its element's atoms, and its marks are the means around their 10% and 90% points. Its count includes its share of the bonds, so a formally empty shell has one too.", "Energies are from the valence-band top, and states are counted down to −17 eV. A shell may have gaps between its marks, so its centre is a mean and needn't be a level. Weight in a distant band can pull a mark far out, and the centre too.", "The shares of the highest filled and the lowest empty state are means over any states that are degenerate with them. Those within 0.3 eV can differ, since a flatter band nearby can outweigh that state.", "These states are calculated without spin–orbit coupling, which would split I 5p.", "The remaining notes are on the crystal's structure and ground state.", "Nearly all the compounds of Fr from which the hull is built are copies of like elements' compounds, so a missing competing phase is likelier than usual.", "The gap of a halide in r²SCAN+rVV10 is typically 25 to 35% too narrow, by our tests.", "With spin–orbit coupling a gap in r²SCAN+rVV10 is usually too narrow, so it needn't be nearer the real one than the gap without."], "caution": "Some of these results are doubtful; see the notes after them.", "structure": {"cell": {"a": 4.573, "c": 10.793}, "sites": [["Fr", "1a", 0, 0, 0], ["Li", "2g", 0, 0.5, 0.3586], ["I", "1d", 0, 0, 0.5], ["I", "2f", 0.5, 0.5, 0.2106]], "relaxed_in": "r²SCAN+rVV10", "starting_structure": "a guess, made by putting other elements into another crystal's structure, with its cell estimated from like compounds, by learned potentials and a fit to DFT's volumes"}, "values": {"filled_shells": {"I 5p": {"electrons_per_atom": 5.7, "centre_eV": -0.96, "lower_mark_eV": -1.8, "upper_mark_eV": -0.3}}, "shares_within_0.3_eV_of_the_valence_band_top_percent": {"I 5p": 98, "the rest": 2}, "shares_within_0.3_eV_of_the_conduction_band_bottom_percent": {"I 5p": 2, "the rest": 98}, "shares_of_the_highest_filled_state_percent": {"I 5p": 99, "the rest": 1}, "shares_of_the_lowest_empty_state_percent": {"I 5p": 1, "the rest": 99}}, "ground_state": {"method": "r²SCAN+rVV10", "program": "our DFT code", "energy_above_hull_meV_per_atom": 9, "magnetic_order": "none"}, "notes_on_the_results": {"notes": ["The rest of the states lies in shells that aren't named, such as most elements' outer s, or in no orbital, as between the atoms. At the conduction-band bottom it is so large that the named shells are a poor description. Most metals' empty p shells aren't projected on, so their neighbours' counts and shares take in part of that weight.", "The remaining notes are on the crystal's structure and ground state.", "The crystal lies 9 meV per atom above another structure of this formula, one built by analogy with a form of CsLi₂I₃, in space group Cmcm."]}, "run_times": {"this_property": ["Our DFT code, r²SCAN+rVV10 single point with density of states (6 atoms, 108 k-points, 864-point k-mesh for the density of states): 14 s on 16 vCPUs (Intel Xeon)."]}}